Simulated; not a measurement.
{"property": "how strain changes a point defect's energies", "host": "crystalline InGaZnO4 with Ga and Zn ordered", "formula": "InGaZnO4", "defect": "Zn on a site of Ga", "symbol": "Zn_Ga", "method": "Plane-wave PAW DFT, in a supercell of 168 sites with one k-point away from Γ, Gaussian smearing of 0.01 eV and no symmetry, at 0 K and without vibrations, dispersion or spin–orbit coupling. Each charge starts from its own lowest site, structure and spin, which a search of many sites, rebonded shapes and random moves had found in r²SCAN and HSE06, without strain and with an older build. HSE06 relaxed the atoms to 0.005 eV/Å without strain, and to 0.01 at each strain of the series. DD-r²SCAN, r²SCAN and HSEsol each moved the atoms again, without strain. Each method has its own lattice and elastic constants, and its cutoff's middle is 510 eV in HSE06, 570 eV in DD-r²SCAN, 570 eV in r²SCAN and 570 eV in HSEsol. DD-r²SCAN is a dielectric-dependent global hybrid on r²SCAN, whose 24.7% of exact exchange is the inverse of r²SCAN's optical permittivity. Each relaxed cell was searched for lower electronic states, with an open shell's net spin held. A strained one starts from the unstrained structure and magnetic order, so another form may come lower under strain. Dipoles come from the stress less the perfect supercell's, averaged over the defect's own symmetry. Charged formation energies have Kumagai and Oba's correction, with r²SCAN's static permittivity and its slope in the strain. Their dipoles take the band edge's own slope, in place of the program's estimated offset.", "known_error": "Against measurements, and as a share of their mean size, HSE06 missed the volumes of 12 dopants in Si, Ge, GaAs and diamond by 20% on average, the pressure shifts of 16 levels in Si, Ge, GaAs and InP by 19%, and the traceless dipoles of 6 defects in Si and diamond by 26%, with every clear sign right. Most of those levels' shifts are largely the band's own. No other host was checked, and so no oxide or nitride.", "definitions": "Strain and stress are positive in tension. The conventional cell's a lies along x and its b in the plane of x and y, and tensors are listed as xx, yy, zz, yz, xz and xy. The elastic dipole is minus the formation energy's slope in the strain, with the atoms' chemical potentials fixed. The relaxation volume is that energy's slope in the pressure, where 1 Å³ is 6.24 meV/GPa. It's the crystal's change of volume at a fixed number of sites. An atom's listed neighbours are only its nearest, and may leave out bonds that are over about a tenth longer. A charged defect's values depend on where its electrons go, and have the Fermi level tied to the valence band's top unless they name the conduction band. Where a strain splits either edge, dipoles and slopes take its mean, while the series takes the highest valence state and the lowest conduction one. Under biaxial strain the crystal is a film on the named plane with a free face, and under uniaxial stress a bar along the named direction with free sides, both by linear elasticity. The values hold only for the printed form and its copies under the host's symmetry. Any form on an unlike site or along an unlike bond wasn't strained, though it can lie close in energy and have slopes of the other sign.", "notes": ["All the methods share a supercell and k-point that needn't have the host's symmetry. Where an unpaired electron has nearly equal orbitals to choose from, that can pick one or turn the dipole.", "r²SCAN has no value for the charge +1, since its spin was shared out differently.", "r²SCAN has no value for the charge 0, since its spin was shared out differently."], "host_crystal": {"space_group": "P2/m", "a_b_c_Å": {"HSE06": [5.751, 3.292, 8.862], "DD-r²SCAN": [5.718, 3.272, 8.774], "r²SCAN": [5.758, 3.296, 8.828], "HSEsol": [5.709, 3.269, 8.758]}, "β_in_HSE06_degrees": 103.1, "volume_per_atom_Å3": {"HSE06": 11.67, "DD-r²SCAN": 11.42, "r²SCAN": 11.65, "HSEsol": 11.37}, "bulk_modulus_GPa": {"HSE06": 171, "DD-r²SCAN": 189, "r²SCAN": 176, "HSEsol": 187}, "elastic_constants_in_HSE06_GPa": {"C11": 278, "C12": 146, "C13": 133, "C15": 8, "C22": 283, "C23": 132, "C25": -10, "C33": 206, "C35": 2, "C44": 73, "C46": -11, "C55": 71, "C66": 66}, "band_gap_eV": {"HSE06": 3.03, "DD-r²SCAN": 4.2, "r²SCAN": 1.79, "HSEsol": 3.04}, "gap_under_pressure_meV_per_GPa": {"HSE06": 23.1, "DD-r²SCAN": 23.0, "r²SCAN": 19.7, "HSEsol": 22.7}, "dipole_to_add_per_unit_charge_for_the_conduction_band_in_HSE06_eV": [6.1, 8.3, 1.0, 0.0, 0.0, 0.0]}, "states": [{"charge": 1, "net_spin_μB": 2, "structure_in_HSE06": {"point_group_within_0.04_Å": "m", "in_words": "One Zn has 5 O at 1.93 to 2.19 Å, and lies on a site of Ga, which in the perfect crystal has 5 neighbours at a mean 1.96 Å. The largest moments, in μB, are 0.72 on O and 0.71 on O.", "nearest_atoms_Å": ["Zn 0.00 0.00 0.00", "O 1.88 -0.01 0.45", "O -0.12 0.00 -1.96", "O -1.05 1.78 0.20", "O -1.05 -1.78 0.20", "O -0.13 0.00 2.19"]}, "Bader_charges_and_volumes_in_HSE06": "Zn +1.37 e and 9.9 Å³; the perfect host's Ga +1.99 e and 8.0 Å³; the perfect host's In +1.98 e and 11.6 Å³; the perfect host's O -1.33 e and 13.1 Å³; the perfect host's Zn +1.35 e and 9.8 Å³", "elastic_dipole_eV": {"HSE06": [5.9, 7.5, 8.5, 0.0, -1.1, 0.0], "DD-r²SCAN": [6.7, 8.4, 10.5, 0.0, -1.2, 0.0], "HSEsol": [2.9, 3.7, 0.8, 0.0, 0.5, 0.0]}, "relaxation_volume_Å3": {"HSE06": 7.1, "DD-r²SCAN": 7.6, "HSEsol": 1.8}, "relaxation_volume_with_the_Fermi_level_at_the_conduction_band_Å3": {"HSE06": 10.8, "DD-r²SCAN": 11.3, "HSEsol": 5.5}, "slopes_of_the_formation_energy": {"meV_per_%_of_biaxial_strain": {"(0 0 1)": {"HSE06": -24, "DD-r²SCAN": -22, "HSEsol": -57}}, "meV_per_%_of_strain_under_uniaxial_stress": {"[1 0 0]": {"HSE06": 1, "DD-r²SCAN": 3, "HSEsol": -13}}}}, {"charge": 0, "net_spin_μB": 1, "structure_in_HSE06": {"point_group_within_0.04_Å": "m", "in_words": "One Zn has 4 O at 1.94 to 1.99 Å, and lies on a site of Ga, which in the perfect crystal has 5 neighbours at a mean 1.95 Å. The largest moments, in μB, are 0.75 on O.", "nearest_atoms_Å": ["Zn 0.00 0.00 0.00", "O -0.03 0.00 1.94", "O -1.88 0.00 -0.62", "O 0.91 1.70 -0.48", "O 0.90 -1.70 -0.48", "O -0.09 0.00 -2.55"]}, "Bader_charges_and_volumes_in_HSE06": "Zn +1.34 e and 10.1 Å³", "elastic_dipole_eV": {"HSE06": [4.7, 4.2, 3.7, 0.0, 1.3, 0.0], "DD-r²SCAN": [4.9, 4.4, 4.5, 0.0, 1.2, 0.0], "HSEsol": [4.1, 3.7, 2.6, 0.0, 1.5, 0.0]}, "relaxation_volume_Å3": {"HSE06": 3.8, "DD-r²SCAN": 3.9, "HSEsol": 2.8}, "slopes_of_the_formation_energy": {"meV_per_%_of_biaxial_strain": {"(0 0 1)": {"HSE06": -43, "DD-r²SCAN": -39, "HSEsol": -48}}, "meV_per_%_of_strain_under_uniaxial_stress": {"[1 0 0]": {"HSE06": -15, "DD-r²SCAN": -14, "HSEsol": -15}}}}, {"charge": -1, "net_spin_μB": 0, "structure_in_HSE06": {"point_group_within_0.1_Å": "m", "in_words": "One Zn has 4 O at 1.98 to 2.03 Å and 1 O at 2.34 Å, and lies on a site of Ga, which in the perfect crystal has 5 neighbours at a mean 1.95 Å.", "nearest_atoms_Å": ["Zn 0.00 0.00 0.00", "O -1.94 0.00 -0.42", "O 0.95 1.74 -0.29", "O 0.95 -1.74 -0.29", "O -0.01 0.00 2.03", "O -0.03 0.00 -2.34"]}, "Bader_charges_and_volumes_in_HSE06": "Zn +1.35 e and 9.9 Å³", "elastic_dipole_eV": {"HSE06": [3.0, 5.7, 0.1, 0.0, 0.6, 0.0], "DD-r²SCAN": [3.0, 5.8, -0.1, 0.0, 0.7, 0.0], "r²SCAN": [2.2, 4.7, -0.8, 0.0, 0.8, 0.0], "HSEsol": [2.7, 5.4, -0.4, 0.0, 0.7, 0.0]}, "relaxation_volume_Å3": {"HSE06": 2.0, "DD-r²SCAN": 1.9, "r²SCAN": 1.3, "HSEsol": 1.7}, "relaxation_volume_with_the_Fermi_level_at_the_conduction_band_Å3": {"HSE06": -1.7, "DD-r²SCAN": -1.8, "r²SCAN": -1.9, "HSEsol": -2.0}, "slopes_of_the_formation_energy": {"meV_per_%_of_biaxial_strain": {"(0 0 1)": {"HSE06": -86, "DD-r²SCAN": -90, "r²SCAN": -79, "HSEsol": -86}}, "meV_per_%_of_strain_under_uniaxial_stress": {"[1 0 0]": {"HSE06": -11, "DD-r²SCAN": -10, "r²SCAN": -8, "HSEsol": -9}}}}], "levels": [{"transition": "(+1/0)", "above_the_valence_band_eV": {"HSE06": 0.08, "DD-r²SCAN": 0.6, "HSEsol": 0.06}, "growth_of_its_distance_from_the_valence_band_meV_per_GPa": {"HSE06": -21, "DD-r²SCAN": -23, "HSEsol": 6}, "growth_of_its_distance_from_the_conduction_band_meV_per_GPa": {"HSE06": 44, "DD-r²SCAN": 46, "HSEsol": 17}}, {"transition": "(0/-1)", "above_the_valence_band_eV": {"HSE06": 0.65, "DD-r²SCAN": 1.24, "HSEsol": 0.56}, "growth_of_its_distance_from_the_valence_band_meV_per_GPa": {"HSE06": -11, "DD-r²SCAN": -13, "HSEsol": -7}, "growth_of_its_distance_from_the_conduction_band_meV_per_GPa": {"HSE06": 34, "DD-r²SCAN": 36, "HSEsol": 30}}], "agreement_of_the_methods": "Each of the defect's volumes and slopes has 3 to 4 methods. Of the 15 that aren't close to zero, they differ on the sign of 2 (the uniaxial slope for the charge +1 on [1 0 0] and the shift of (+1/0) from the valence band), and their range is a median 34% of the largest size. They differ on the order of the charges' volumes.", "series_in_HSE06": {"hydrostatic_pressure": {"volume_change_%": [-1.5, 0.0, 1.5], "pressure_GPa": [2.68, 0.0, -2.45], "band_gap_eV": [3.092, 3.032, 2.974], "charge_+1": {"change_in_formation_energy_meV": [107, 0, -114], "the_same_at_the_conduction_band_meV": [167, 0, -173], "mean_distance_from_Zn_to_its_4_nearest_O_Å": [2.001, 2.013, 2.025]}, "charge_0": {"change_in_formation_energy_meV": [60, 0, -61], "mean_distance_from_Zn_to_its_4_nearest_O_Å": [1.961, 1.973, 1.985]}, "charge_-1": {"change_in_formation_energy_meV": [30, 0, -33], "mean_distance_from_Zn_to_its_4_nearest_O_Å": [1.991, 2.003, 2.016]}, "(+1/0)_above_the_valence_band_eV": [0.038, 0.085, 0.138], "(0/-1)_above_the_valence_band_eV": [0.621, 0.651, 0.679]}, "biaxial_strain_on_(0 0 1)": {"strain_%": [-2.0, -1.0, 0.0, 1.0, 2.0], "stress_GPa": [-5.47, -2.64, 0.0, 2.47, 4.77], "volume_change_per_unit_strain": 0.71, "band_gap_eV": [3.303, 3.166, 3.032, 2.904, 2.783], "rise_of_the_valence_top_beyond_its_mean_slope_meV": [0, 0, 0, -1, -5], "charge_+1": {"change_in_formation_energy_meV": [67, 30, 0, -24, -47], "the_same_at_the_conduction_band_meV": [337, 163, 0, -153, -296], "mean_distance_from_Zn_to_its_4_nearest_O_Å": [1.986, 1.999, 2.013, 2.027, 2.041]}, "charge_0": {"change_in_formation_energy_meV": [105, 47, 0, -38, -70], "mean_distance_from_Zn_to_its_4_nearest_O_Å": [1.96, 1.966, 1.973, 1.98, 1.988]}, "charge_-1": {"change_in_formation_energy_meV": [180, 89, 0, -86, -168], "mean_distance_from_Zn_to_its_4_nearest_O_Å": [1.98, 1.992, 2.003, 2.016, 2.028]}, "(+1/0)_above_the_valence_band_eV": [0.123, 0.102, 0.085, 0.071, 0.061], "(0/-1)_above_the_valence_band_eV": [0.727, 0.693, 0.651, 0.603, 0.554]}, "uniaxial_stress_along_[1 0 0]": {"strain_%": [-1.0, 0.0, 1.0], "stress_GPa": [-1.73, 0.0, 1.7], "volume_change_per_unit_strain": 0.24, "band_gap_eV": [3.063, 3.032, 3.002], "charge_+1": {"change_in_formation_energy_meV": [-1, 0, 0], "the_same_at_the_conduction_band_meV": [30, 0, -31], "mean_distance_from_Zn_to_its_4_nearest_O_Å": [2.01, 2.013, 2.016]}, "charge_0": {"change_in_formation_energy_meV": [15, 0, -16], "mean_distance_from_Zn_to_its_4_nearest_O_Å": [1.971, 1.973, 1.975]}, "charge_-1": {"change_in_formation_energy_meV": [11, 0, -11], "mean_distance_from_Zn_to_its_4_nearest_O_Å": [2.0, 2.003, 2.007]}, "(+1/0)_above_the_valence_band_eV": [0.101, 0.085, 0.07], "(0/-1)_above_the_valence_band_eV": [0.647, 0.651, 0.656]}}, "run_times": ["HSE06 relaxation and search for lower states of the perfect supercell, in the DFT code (168 atoms): 39 s on one H100.", "HSE06 relaxation and search for lower states, in the DFT code, 3 runs (168 atoms): 33 to 41 s each on one H200.", "HSE06 relaxations and searches for lower states under strain of the perfect supercell, in the DFT code, 3 runs (168 atoms): 62 to 110 s each on one H200.", "HSE06 relaxations and searches for lower states under strain, in the DFT code, 3 runs (168 atoms): 179 to 249 s each on one H200.", "DD-r²SCAN relaxation and search for lower states of the perfect supercell, in the DFT code (168 atoms): 48 s on one H200.", "DD-r²SCAN relaxation and search for lower states, in the DFT code, 3 runs (168 atoms): 45 to 73 s each on one H200.", "r²SCAN relaxation and search for lower states of the perfect supercell, in the DFT code (168 atoms): 88 s on 16 vCPUs (AMD EPYC).", "r²SCAN relaxation and search for lower states, in the DFT code, 3 runs (168 atoms): 91 to 364 s each on 16 vCPUs (AMD EPYC).", "HSEsol relaxation and search for lower states of the perfect supercell, in the DFT code (168 atoms): 53 s on one H200.", "HSEsol relaxation and search for lower states, in the DFT code (168 atoms): 81 s on one H100.", "HSEsol relaxation and search for lower states, in the DFT code, 2 runs (168 atoms): 42 to 59 s each on one H200."]}